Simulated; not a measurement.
{"formula": "Sc2AgIn3", "space_group": "Pmm2", "property": "orbital make-up of the electronic states", "method": {"name": "r²SCAN, with Löwdin's projections of the states", "program": "our DFT code", "known_error": "In our tests on 61 crystals, our DFT code and VASP agreed within 0.05 eV on a centre and 1 point on a share nine times in ten, but another choice of orbitals often changes a share by 10 to 60% of itself, and typically moves a centre by 0.1 eV, or by 0.3 for an early metal's d and 0.7 for a metal's p."}, "notes": ["Our DFT code projects the states on free atoms' orbitals, made orthogonal by Löwdin's method, and our own script averages over energy, so counts and shares are approximate.", "A shell's centre is the mean energy of the middle 80% of its filled states, over all its element's atoms, and its marks are the means around their 10% and 90% points. Its count includes its share of the bonds, so a formally empty shell has one too.", "Energies are from the Fermi level, and states are counted down to −12 eV, or −17 for Sc 3d, In 5s and In 5p. A shell may have gaps between its marks, so its centre is a mean and needn't be a level. Weight in a distant band can pull a mark far out, and the centre too.", "Densities of states are of both spins, and are converged to about 5%, except beside narrow peaks and in dips. Those at the Fermi level are averaged over about 0.1 eV, so beside a steep edge they take in its tail.", "The rest of the states lies in shells that aren't named, such as most elements' outer s, or in no orbital, as between the atoms. Most metals' empty p shells aren't projected on, so their neighbours' counts and shares take in part of that weight.", "The d shell of Sc is wide enough to take in part of the neighbours' states, so its weight in the filled states and at the Fermi level can be too high.", "These states are calculated without spin–orbit coupling, which would split In 5p."], "values": {"filled_shells": {"Sc 3d": {"electrons_per_atom": 1.9, "centre_eV": -1.45, "lower_mark_eV": -5.1, "upper_mark_eV": -0.1}, "Ag 4d": {"electrons_per_atom": 9.8, "centre_eV": -5.23, "lower_mark_eV": -5.8, "upper_mark_eV": -4.4}, "In 5s": {"electrons_per_atom": 1.1, "centre_eV": -6.14, "lower_mark_eV": -8.7, "upper_mark_eV": -2.3}, "In 5p": {"electrons_per_atom": 2.4, "centre_eV": -2.97, "lower_mark_eV": -6.9, "upper_mark_eV": -0.7}}, "states_at_the_fermi_level_per_eV_per_atom": 0.56, "mean_states_per_eV_per_atom_in_ranges_from_the_fermi_level": {"−1.5 to 0 eV": 0.52, "−0.3 to 0 eV": 0.69, "0 to 0.3 eV": 0.46, "0 to 1.5 eV": 0.68}, "shares_at_the_fermi_level_percent": {"Sc 3d": 65, "In 5p": 23, "In 5s": 2, "Ag 4d": 2, "the rest": 9}, "states_at_the_fermi_level_per_eV_per_atom_of_its_element": {"Sc 3d": 1.09, "Ag 4d": 0.053, "In 5s": 0.024, "In 5p": 0.25}}, "structure": {"cell": {"a": 3.277, "b": 4.816, "c": 8.305}, "sites": [["Sc", "1a", 0, 0, 0], ["Sc", "1b", 0, 0.5, 0.4965], ["Ag", "1c", 0.5, 0, 0.6717], ["In", "1c", 0.5, 0, 0.3451], ["In", "1d", 0.5, 0.5, 0.1622], ["In", "1d", 0.5, 0.5, 0.8201]], "relaxed_in": "r²SCAN", "starting_structure": "a guess, made by putting other elements into a structure that a learned potential had relaxed, and scaling its cell"}, "ground_state": {"method": "r²SCAN", "program": "our DFT code", "energy_above_hull_meV_per_atom": 41, "magnetic_order": "none"}, "notes_on_the_results": {"notes": ["Within 1.5 eV of the Fermi level the density of states, per eV and atom and averaged over about 0.1 eV, is highest (1.15) at +1.05 eV. Within 1.5 eV of the Fermi level it is lowest (0.41) at −0.95 eV."]}, "run_times": {"this_property": ["Our DFT code, r²SCAN single point with density of states (6 atoms, 440 k-points, 2,240-point k-mesh for the density of states): 29 s on 16 vCPUs (AMD EPYC)."]}}